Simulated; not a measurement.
{"subject": "Diffusion of Cl along the Σ19 (116)[1-10] symmetric tilt boundary of Mo (bcc)", "series": ["Solutes and the host's own atoms diffusing along the Σ19 (116)[1-10] symmetric tilt boundary of Mo (bcc), in which the moving element changes", "Diffusion of Cl along grain boundaries of Mo (bcc), in which the boundary changes", "Diffusion of Cl along the Σ19 (116)[1-10] symmetric tilt boundary of metals, in which the host changes"], "method": "Plane-wave PAW r²SCAN, at a cutoff of 450 eV, with no spin–orbit coupling, zero-point energy, tunnelling or entropy. The periodic cell has 108 sites and one defect, 8.2 Å from its images. Its size is fixed, as are the atoms at its second boundary, 14.1 Å away. The perfect crystal's cell has 128 sites, and meshes that are about as dense. A learned potential proposed the defect's forms and the hops between them, some of several atoms at once, within about 4.5 Å of the boundary. An optimiser of ours then relaxed on r²SCAN's forces the forms that might be lowest, and the forms and saddles of the lowest routes, aiming at 0.03 eV/Å, on 6 k-points and with a Gaussian smearing of 0.25 eV. Those runs had no spin. It passed by those of the host's hops that the potential, corrected by the case's DFT results, put about 0.3 eV or more under their route's top. Hops in which atoms pass from site to site in a ring round the cell were left out. Each relaxed hop was traced from end to end, in steps that move no atom by more than about 1 Å, so a short one may have no points but its ends and its top. No frequencies were calculated. Each energy is a single point on 32 k-points, with a search for lower electronic states, extrapolated from a smearing of 0.15 eV. There the program solves a few k-points and interpolates to the rest, and the search's trials take a coarser mesh. The other methods are such single points on r²SCAN's deciding structures, on 32 k-points, scaled to their own volume of Mo: PBEsol (390 eV, lengths × 0.9932) and RPBE (390 eV, lengths × 1.008). Lengths, charges and moments are r²SCAN's. A route is a chain of hops that carries Cl on without end, at least partly along the named direction, and its migration barrier is its highest point over that defect's lowest form. A guest and its vacancy or extra atom travel together, within about half the cell's width, so routes on which they part are left out. Each activation energy counts from the lowest state in its own cell, so where the boundary binds the mover it can have a higher one than the crystal and still carry more. An activation energy adds the cost of forming that defect from the lowest state of Cl in the same cell, with the host's atoms taken from or given to the perfect crystal.", "known_errors": "In random cases without a gap, a second search, twice as hard and on another potential, changed the easiest direction's value by 0.03 eV on average (2% of the mean value), and by over 0.1 eV in 4 of 32, and the other direction's by 0.02 eV on average (1% of the mean value), and by over 0.1 eV in 3 of 32. In tests, mostly of metals' grain boundaries, a new search in a cell of about twice the area changed the easiest direction's value by 0.15 eV on average (8% of the mean value), and by over 0.1 eV in 7 of 12, and the other direction's by 0.13 eV on average (6% of the mean value), and by over 0.1 eV in 3 of 11. One ordered boundary or interface at 0 K isn't a real one, which is more disordered and has many routes.", "lab_check": "This sort missed its lab check, of activation energies in metals. Differences between guests in one metal were off by 0.41 eV, or 148% of their measured size. Differences between metals' self-diffusion were off by 0.50 eV, or 54% of their measured size. Most guests' measurements are of the triple product, which includes segregation, and were compared with the route's top over the guest in the perfect crystal. The median of three of our higher-energy boundaries stood for a polycrystal. Each was taken in its easiest direction, though a real polycrystal needs the harder ones too.", "clean_boundary": {"method": "r²SCAN", "crystal": "bcc", "sigma": 19, "disorientation_deg": 26.53, "energy_J_m2": 2.155, "excess_volume_A": 0.3, "work_of_separation_J_m2": 4.65, "roomiest_hole_radius_A": 2.23, "roomiest_hole_radius_in_the_bulk_A": 1.76, "repeat_in_coincidence_cells": 1, "found_by": "A search of 2,052 trials on interatomic potentials, ranked by the learned PET-MAD, varied the grains' slide, the boundary's number of atoms and its repeat, at the crystal's composition. r²SCAN relaxed the lowest candidates, and this is the lowest of those that ended soundly, or the simplest that ties with it. Another form lies within 3% of its energy."}, "doubts": ["Some of these results are doubtful; see the notes after them."], "in_the_perfect_crystal": [{"defect": "Cl on a site", "searched": {"PET-MAD": {"starts": 5, "forms": 1}, "r²SCAN": {"forms": 1}}, "forms": [{"form": "A", "Cl": {"neighbours_A": {"Mo": [2.49, 2.49, 2.49, 2.49]}, "next_atom_beyond_those_A": 2.77, "Voronoi_volume_A3": 15.7, "from_the_nearest_Mo_site_A": 0.47, "Bader_charge_e": -0.8}, "over_the_lowest_form_eV": {"r²SCAN": 0.0}}], "lowest_form_over_the_lowest_state_of_Cl_here_eV": {"r²SCAN": 0.0, "PBEsol": 0.0, "RPBE": 0.0}}, {"defect": "Cl in place of Mo, with one Mo vacancy", "not_calculated": "The learned potential put this defect's forms, and any routes that it found, over 1 eV above another's."}, {"defect": "Cl as an interstitial, or on a site beside an interstitial Mo atom", "searched": {"PET-MAD": {"starts": 42, "forms": 2, "paths": 99}, "r²SCAN": {"forms": 2, "paths": 4, "further_tops_looked_at": 4}}, "forms": [{"form": "A", "Cl": {"neighbours_A": {"Mo": [2.17, 2.17, 2.17, 2.17]}, "next_atom_beyond_those_A": 2.86, "Voronoi_volume_A3": 12.3, "from_the_nearest_Mo_site_A": 1.76, "Bader_charge_e": -0.99}, "over_the_lowest_form_eV": {"r²SCAN": 0.0}}], "lowest_form_over_the_lowest_state_of_Cl_here_eV": {"r²SCAN": 2.98, "PBEsol": 3.1, "RPBE": 2.92}, "main_hops": [{"hop": 1, "between_forms": ["A", "A"], "atoms_that_move_A": [["Cl", 1.11]], "Cl_at_the_top": {"neighbours_A": {"Mo": [2.15, 2.15, 2.17, 2.38, 2.4]}, "next_atom_beyond_those_A": 2.9, "Voronoi_volume_A3": 12.5, "Bader_charge_e": -0.99}, "top_over_its_two_ends_eV": {"r²SCAN": [0.09, 0.09]}, "top_over_the_lowest_form_eV": {"r²SCAN": 0.09}}], "lowest_route_in_any_direction": {"hops_in_a_repeat": 3, "repeat_A": 2.74, "highest_hop": 1, "migration_barrier_eV": {"r²SCAN": 0.09, "PBEsol": 0.06, "RPBE": 0.08}}}], "at_the_boundary": [{"defect": "Cl on a site", "searched": {"PET-MAD": {"starts": 33, "forms": 18}, "r²SCAN": {"forms": 4}}, "forms": [{"form": "A", "Cl": {"height_A": 0.47, "neighbours_A": {"Mo": [2.5, 2.54, 2.66, 2.69, 2.8, 2.87]}, "next_atom_beyond_those_A": 3.39, "Voronoi_volume_A3": 19.6, "from_the_nearest_Mo_site_A": 0.94, "Bader_charge_e": -0.75}, "over_the_lowest_form_eV": {"r²SCAN": 0.0}}, {"form": "B", "Cl": {"height_A": 0.65, "neighbours_A": {"Mo": [2.37, 2.51, 2.53, 2.54, 2.7, 2.75]}, "next_atom_beyond_those_A": 3.04, "Voronoi_volume_A3": 16.2, "from_the_nearest_Mo_site_A": 0.53, "Bader_charge_e": -0.84}, "over_the_lowest_form_eV": {"r²SCAN": 0.0}}, {"form": "C", "Cl": {"height_A": 0.81, "neighbours_A": {"Mo": [2.49, 2.5, 2.53, 2.73, 2.85, 3.11]}, "next_atom_beyond_those_A": 3.19, "Voronoi_volume_A3": 19.5, "from_the_nearest_Mo_site_A": 1.09, "Bader_charge_e": -0.75}, "over_the_lowest_form_eV": {"r²SCAN": 0.05}}], "lowest_form_over_the_lowest_state_of_Cl_here_eV": {"r²SCAN": 1.02, "PBEsol": 1.0, "RPBE": 0.9}}, {"defect": "Cl in place of Mo, with one Mo vacancy", "not_calculated": "The learned potential put this defect's forms, and any routes that it found, over 1 eV above another's."}, {"defect": "Cl as an interstitial, or on a site beside an interstitial Mo atom", "searched": {"PET-MAD": {"starts": 234, "forms": 119, "paths": 1005}, "r²SCAN": {"forms": 17, "paths": 12, "further_tops_looked_at": 22}}, "forms": [{"form": "A", "Cl": {"height_A": 0.53, "neighbours_A": {"Mo": [2.41, 2.46, 2.47, 2.56, 2.58, 2.6, 2.77]}, "next_atom_beyond_those_A": 3.42, "Voronoi_volume_A3": 15.5, "from_the_nearest_Mo_site_A": 1.6, "Bader_charge_e": -0.88}, "host_atoms_well_off_their_sites": 1, "over_the_lowest_form_eV": {"r²SCAN": 0.0}}, {"form": "B", "Cl": {"height_A": 0.53, "neighbours_A": {"Mo": [2.4, 2.47, 2.48, 2.58, 2.58, 2.63, 2.73]}, "next_atom_beyond_those_A": 3.31, "Voronoi_volume_A3": 15.5, "from_the_nearest_Mo_site_A": 1.56, "Bader_charge_e": -0.88}, "host_atoms_well_off_their_sites": 1, "over_the_lowest_form_eV": {"r²SCAN": 0.02}}, {"form": "C", "Cl": {"height_A": 0.91, "neighbours_A": {"Mo": [2.31, 2.44, 2.47, 2.48, 2.49, 2.5, 2.7]}, "next_atom_beyond_those_A": 3.21, "Voronoi_volume_A3": 14.1, "from_the_nearest_Mo_site_A": 1.95, "Bader_charge_e": -0.96}, "over_the_lowest_form_eV": {"r²SCAN": 0.99}}, {"form": "D", "Cl": {"height_A": 0.89, "neighbours_A": {"Mo": [2.29, 2.31, 2.33, 2.47, 2.5]}, "next_atom_beyond_those_A": 2.94, "Voronoi_volume_A3": 14.0, "from_the_nearest_Mo_site_A": 0.75, "Bader_charge_e": -0.93}, "Mo_atom_farthest_off_a_site": {"height_A": 0.01, "neighbours_A": {"Cl": [2.33], "Mo": [2.36, 2.52, 2.66, 2.75, 2.89, 2.89]}, "next_atom_beyond_those_A": 2.95, "Voronoi_volume_A3": 15.3, "from_the_nearest_Mo_site_A": 1.75}, "Cl_to_that_A": 2.33, "host_atoms_well_off_their_sites": 2, "over_the_lowest_form_eV": {"r²SCAN": 2.48}}, {"form": "E", "Cl": {"height_A": 1.06, "neighbours_A": {"Mo": [2.37, 2.38, 2.41, 2.42]}, "next_atom_beyond_those_A": 2.91, "Voronoi_volume_A3": 15.5, "from_the_nearest_Mo_site_A": 0.57, "Bader_charge_e": -0.83}, "Mo_atom_farthest_off_a_site": {"height_A": 0.76, "neighbours_A": {"Mo": [2.35, 2.54, 2.63, 2.65, 2.65], "Cl": [2.37]}, "next_atom_beyond_those_A": 2.98, "Voronoi_volume_A3": 15.4, "from_the_nearest_Mo_site_A": 1.8}, "Cl_to_that_A": 2.37, "host_atoms_well_off_their_sites": 1, "over_the_lowest_form_eV": {"r²SCAN": 2.87}}, {"form": "F", "Cl": {"height_A": 1.06, "neighbours_A": {"Mo": [2.31, 2.35, 2.38, 2.44]}, "next_atom_beyond_those_A": 2.86, "Voronoi_volume_A3": 16.2, "from_the_nearest_Mo_site_A": 0.86, "Bader_charge_e": -0.83}, "Mo_atom_farthest_off_a_site": {"height_A": 0.72, "neighbours_A": {"Mo": [2.37, 2.58, 2.64, 2.66, 2.7, 2.88], "Cl": [2.38]}, "next_atom_beyond_those_A": 3.01, "Voronoi_volume_A3": 15.4, "from_the_nearest_Mo_site_A": 1.78}, "Cl_to_that_A": 2.38, "host_atoms_well_off_their_sites": 2, "over_the_lowest_form_eV": {"r²SCAN": 3.19}}], "lowest_form_over_the_lowest_state_of_Cl_here_eV": {"r²SCAN": 0.0, "PBEsol": 0.0, "RPBE": 0.0}, "main_hops": [{"hop": 1, "between_forms": ["B", "C"], "atoms_that_move_A": [["Cl", 3.32], ["Mo", 1.14]], "Cl_at_the_top": {"height_A": 0.2, "neighbours_A": {"Mo": [2.26, 2.27, 2.36, 2.43]}, "next_atom_beyond_those_A": 2.77, "Voronoi_volume_A3": 15.1, "Bader_charge_e": -0.9}, "top_over_its_two_ends_eV": {"r²SCAN": [1.23, 0.27]}, "top_over_the_lowest_form_eV": {"r²SCAN": 1.26}}, {"hop": 2, "between_forms": ["E", "one that isn't listed"], "atoms_that_move_A": [["Mo", 1.14]], "Mo_at_the_top": {"height_A": 1.42, "neighbours_A": {"Mo": [2.56, 2.57, 2.71, 2.82, 2.88, 2.91, 3.01, 3.05, 3.09]}, "next_atom_beyond_those_A": 3.43, "Voronoi_volume_A3": 18.2, "Bader_charge_e": 0.05}, "top_over_the_lowest_form_eV": {"r²SCAN": 3.21}}, {"hop": 3, "between_forms": ["one that isn't listed", "one that isn't listed"], "atoms_that_move_A": [["Mo", 2.73], ["Cl", 1.13], ["Mo", 0.94]], "Cl_at_the_top": {"height_A": 0.88, "neighbours_A": {"Mo": [2.41, 2.43, 2.47, 2.53, 2.65]}, "next_atom_beyond_those_A": 2.98, "Voronoi_volume_A3": 17.5, "Bader_charge_e": -0.84}, "top_over_the_lowest_form_eV": {"r²SCAN": 3.22}}, {"hop": 4, "between_forms": ["F", "D"], "atoms_that_move_A": [["Cl", 1.69], ["Mo", 1.18]], "Cl_at_the_top": {"height_A": 1.08, "neighbours_A": {"Mo": [2.29, 2.3, 2.36, 2.45]}, "next_atom_beyond_those_A": 2.73, "Voronoi_volume_A3": 15.7, "Bader_charge_e": -0.85}, "top_over_its_two_ends_eV": {"r²SCAN": [0.06, 0.77]}, "top_over_the_lowest_form_eV": {"r²SCAN": 3.25}}, {"hop": 5, "between_forms": ["F", "E"], "atoms_that_move_A": [["Mo", 1.21]], "Mo_at_the_top": {"height_A": 0.52, "neighbours_A": {"Mo": [2.39, 2.62, 2.66, 2.8, 2.89, 2.89, 2.9, 3.02]}, "next_atom_beyond_those_A": 3.21, "Voronoi_volume_A3": 17.3, "Bader_charge_e": 0.05}, "top_over_its_two_ends_eV": {"r²SCAN": [0.08, 0.4]}, "top_over_the_lowest_form_eV": {"r²SCAN": 3.27}}], "lowest_route_along_[1-10]": {"hops_in_a_repeat": 4, "repeat_A": {"[1-10]": 4.46, "[33-1]": 0.0}, "highest_hop": 1, "migration_barrier_eV": {"r²SCAN": 1.26, "PBEsol": 1.28, "RPBE": 1.18}}, "lowest_route_along_[33-1]": {"hops_in_a_repeat": 12, "repeat_A": {"[1-10]": 0.0, "[33-1]": 6.87}, "highest_hop": 5, "migration_barrier_eV": {"r²SCAN": 3.27, "PBEsol": 3.18, "RPBE": 2.98}}}], "result": {"in the perfect crystal": {"carried_in_r²SCAN_by": "Cl as an interstitial, or on a site beside an interstitial Mo atom", "activation_energy_eV": {"r²SCAN": 3.07, "PBEsol": 3.16, "RPBE": 2.99}}, "along [1-10]": {"carried_in_r²SCAN_by": "Cl as an interstitial, or on a site beside an interstitial Mo atom", "activation_energy_eV": {"r²SCAN": 1.26, "PBEsol": 1.28, "RPBE": 1.18}}, "along [33-1]": {"carried_in_r²SCAN_by": "Cl as an interstitial, or on a site beside an interstitial Mo atom", "activation_energy_eV": {"r²SCAN": 3.27, "PBEsol": 3.18, "RPBE": 2.98}}, "segregation_energy_eV_negative_if_bound": {"r²SCAN": -3.2, "PBEsol": -2.92, "RPBE": -2.78}, "easiest_top_over_the_lowest_state_in_the_perfect_crystal_eV": {"r²SCAN": -1.94, "PBEsol": -1.63, "RPBE": -1.61}, "easiest_direction_less_the_perfect_crystal_eV": {"r²SCAN": -1.81, "PBEsol": -1.88, "RPBE": -1.82}, "agreement": "The methods agree on the sign. In r²SCAN, PBEsol and RPBE the activation energy is lower along the boundary. They span 0.07 eV, or 4% of the largest.", "with_the_segregation_energy_counted": {"about": "That difference plus the segregation energy is the change in the activation energy of the flux of Cl, while it's dilute and in equilibrium with the perfect crystal. A strongly bound one soon fills its sites, and then gains less.", "easiest_direction_less_the_perfect_crystal_eV": {"r²SCAN": -5.01, "PBEsol": -4.8, "RPBE": -4.6}, "agreement": "The methods agree on the sign. In r²SCAN, PBEsol and RPBE that flux has a lower activation energy along the boundary. They span 0.41 eV, or 8% of the largest."}, "log10_rates": {"about": "The common logarithm of (kT/h) exp(−E/kT), per second, with that activation energy as E. The prefactor is assumed, and entropies and correlation are left out, so it may be off by a few powers of ten.", "at_100_C": {"easiest direction": {"r²SCAN": -4.1, "PBEsol": -4.4, "RPBE": -3.0, "spread": 1.4}, "perfect crystal": {"r²SCAN": -28.6, "PBEsol": -29.8, "RPBE": -27.5, "spread": 2.3}}, "at_400_C": {"easiest direction": {"r²SCAN": 3.7, "PBEsol": 3.6, "RPBE": 4.3, "spread": 0.7}, "perfect crystal": {"r²SCAN": -9.8, "PBEsol": -10.5, "RPBE": -9.2, "spread": 1.3}}}}, "structures": {"of": "Cl as an interstitial, or on a site beside an interstitial Mo atom, at the boundary, relaxed in r²SCAN", "cell_A": [[4.4559, 6.867, 0.0], [-4.4559, 6.867, 0.0], [0.0, 0.0, 28.1964]], "boundary_at_z_A": 14.1, "symbols": "Mo Mo Mo Mo Mo Mo Mo Mo Mo Mo Mo Mo Mo Mo Mo Mo Mo Mo Mo Mo Mo Mo Mo Mo Mo Mo Mo Mo Mo Mo Mo Mo Mo Mo Mo Mo Mo Mo Mo Mo Mo Mo Mo Mo Mo Mo Mo Mo Mo Mo Mo Mo Mo Mo Mo Mo Mo Mo Mo Mo Mo Mo Mo Mo Mo Mo Mo Mo Mo Mo Mo Mo Mo Mo Mo Mo Mo Mo Mo Mo Mo Mo Mo Mo Mo Mo Mo Mo Mo Mo Mo Mo Mo Mo Mo Mo Mo Mo Mo Mo Mo Mo Mo Mo Mo Mo Mo Mo Cl", "lowest_form_A": [[1.11, 2.81, 0.49], [3.34, 4.98, 0.5], [1.11, 0.24, 1.03], [3.34, 2.45, 1.87], [3.34, 0.03, 26.59], [1.11, 4.84, 27.13], [3.34, 2.54, 27.31], [1.11, 9.68, 0.49], [3.34, 11.85, 0.5], [1.11, 7.11, 1.03], [3.34, 9.32, 1.87], [3.34, 6.89, 26.59], [1.11, 11.71, 27.13], [3.34, 9.41, 27.31], [1.12, 4.7, 2.19], [3.34, 6.81, 2.62], [1.12, 2.09, 3.31], [3.34, 4.31, 3.72], [1.12, 6.46, 4.21], [3.34, 1.75, 4.79], [1.12, 3.93, 5.26], [3.35, 6.11, 5.74], [1.12, 1.4, 6.29], [3.34, 3.57, 6.78], [1.12, 5.75, 7.29], [3.34, 1.04, 7.82], [1.12, 3.21, 8.32], [3.35, 5.38, 8.81], [1.12, 0.69, 9.33], [3.35, 2.85, 9.84], [1.12, 5.04, 10.31], [3.34, 0.33, 10.89], [1.12, 2.48, 11.39], [3.36, 4.69, 11.8], [1.17, 6.88, 12.35], [3.32, 2.07, 12.91], [1.17, 4.33, 13.21], [3.36, 3.97, 14.62], [1.11, 1.93, 14.65], [3.79, 6.54, 14.56], [1.16, 4.36, 16.05], [3.32, 2.11, 16.35], [1.06, 0.04, 16.84], [3.35, 4.74, 17.44], [1.11, 2.54, 17.88], [3.34, 0.39, 18.36], [1.11, 5.1, 18.95], [3.34, 2.91, 19.41], [1.11, 0.75, 19.93], [3.34, 5.45, 20.44], [1.11, 3.29, 20.95], [3.34, 1.11, 21.43], [1.11, 5.83, 21.99], [3.34, 3.65, 22.47], [1.11, 1.49, 22.97], [3.34, 6.19, 23.49], [1.11, 4.03, 24.02], [3.34, 1.82, 24.44], [1.11, 6.55, 25.06], [3.34, 4.42, 25.53], [1.11, 2.18, 25.94], [1.12, 11.57, 2.19], [3.34, 13.68, 2.62], [1.12, 8.95, 3.31], [3.34, 11.17, 3.72], [1.12, 13.33, 4.21], [3.34, 8.62, 4.79], [1.12, 10.8, 5.26], [3.34, 12.98, 5.74], [1.12, 8.26, 6.29], [3.35, 10.44, 6.78], [1.12, 12.61, 7.28], [3.35, 7.9, 7.82], [1.12, 10.08, 8.32], [3.35, 12.26, 8.81], [1.12, 7.55, 9.33], [3.34, 9.72, 9.85], [1.11, 11.91, 10.3], [3.34, 7.2, 10.89], [1.12, 9.34, 11.38], [3.34, 11.56, 11.81], [1.07, 13.72, 12.43], [3.35, 8.96, 12.95], [1.1, 11.19, 13.23], [3.36, 10.89, 14.63], [1.22, 8.78, 14.64], [2.44, 13.42, 14.62], [1.09, 11.24, 16.02], [3.34, 8.99, 16.3], [1.15, 6.92, 16.91], [3.33, 11.61, 17.43], [1.11, 9.4, 17.88], [3.33, 7.26, 18.37], [1.11, 11.97, 18.95], [3.33, 9.79, 19.4], [1.11, 7.62, 19.93], [3.34, 12.32, 20.43], [1.11, 10.16, 20.95], [3.34, 7.98, 21.42], [1.11, 12.7, 21.99], [3.34, 10.52, 22.46], [1.11, 8.35, 22.97], [3.34, 13.05, 23.49], [1.11, 10.9, 24.02], [3.34, 8.69, 24.44], [1.11, 13.42, 25.06], [3.34, 11.28, 25.53], [1.11, 9.04, 25.94], [-4.07, -0.5, 14.63]], "top_of_the_easiest_route_A": [[1.11, 2.81, 0.49], [3.34, 4.98, 0.5], [1.11, 0.24, 1.03], [3.34, 2.45, 1.87], [3.34, 0.03, 26.59], [1.11, 4.84, 27.13], [3.34, 2.54, 27.31], [1.11, 9.68, 0.49], [3.34, 11.85, 0.5], [1.11, 7.11, 1.03], [3.34, 9.32, 1.87], [3.34, 6.89, 26.59], [1.11, 11.71, 27.13], [3.34, 9.41, 27.31], [1.13, 4.7, 2.18], [3.36, 6.8, 2.62], [1.13, 2.06, 3.3], [3.36, 4.28, 3.72], [1.14, 6.43, 4.2], [3.37, 1.72, 4.78], [1.15, 3.9, 5.24], [3.38, 6.07, 5.73], [1.16, 1.35, 6.27], [3.39, 3.52, 6.78], [1.16, 5.69, 7.27], [3.39, 0.97, 7.8], [1.17, 3.15, 8.3], [3.4, 5.32, 8.78], [1.18, 0.62, 9.29], [3.4, 2.78, 9.85], [1.19, 4.97, 10.29], [3.45, 0.25, 10.84], [1.17, 2.4, 11.36], [3.39, 4.58, 11.76], [1.16, 6.77, 12.45], [3.37, 1.95, 13.04], [1.12, 4.24, 13.18], [3.25, 3.99, 14.59], [1.08, 1.91, 14.68], [3.06, 6.73, 15.45], [1.05, 4.45, 16.0], [3.28, 2.2, 16.34], [1.07, 0.11, 16.86], [3.28, 4.81, 17.46], [1.05, 2.61, 17.9], [3.27, 0.45, 18.4], [1.05, 5.15, 18.96], [3.29, 2.97, 19.42], [1.06, 0.8, 19.92], [3.29, 5.51, 20.46], [1.07, 3.33, 20.96], [3.3, 1.16, 21.45], [1.07, 5.87, 22.0], [3.31, 3.7, 22.48], [1.08, 1.52, 22.97], [3.31, 6.22, 23.5], [1.09, 4.05, 24.02], [3.32, 1.85, 24.45], [1.1, 6.57, 25.07], [3.33, 4.44, 25.54], [1.1, 2.19, 25.94], [1.13, 11.56, 2.18], [3.36, 13.66, 2.62], [1.13, 8.93, 3.3], [3.36, 11.15, 3.71], [1.14, 13.3, 4.2], [3.37, 8.58, 4.78], [1.15, 10.77, 5.25], [3.38, 12.93, 5.72], [1.16, 8.22, 6.27], [3.39, 10.38, 6.77], [1.16, 12.56, 7.26], [3.4, 7.84, 7.8], [1.17, 10.01, 8.3], [3.4, 12.18, 8.78], [1.18, 7.47, 9.31], [3.41, 9.64, 9.83], [1.18, 11.81, 10.27], [3.4, 7.12, 10.85], [1.18, 9.2, 11.35], [3.42, 11.47, 11.76], [1.32, 13.71, 12.24], [3.4, 8.84, 13.01], [1.24, 10.92, 13.13], [3.34, 10.96, 14.59], [1.09, 8.74, 14.62], [3.32, 13.52, 15.24], [1.08, 11.32, 15.99], [3.28, 9.11, 16.38], [0.98, 6.98, 16.88], [3.27, 11.68, 17.45], [1.05, 9.5, 17.87], [3.27, 7.33, 18.42], [1.05, 12.03, 18.95], [3.29, 9.85, 19.43], [1.06, 7.67, 19.93], [3.29, 12.38, 20.45], [1.07, 10.2, 20.95], [3.3, 8.03, 21.46], [1.07, 12.74, 21.99], [3.31, 10.56, 22.48], [1.08, 8.39, 22.97], [3.32, 13.08, 23.5], [1.09, 10.92, 24.02], [3.32, 8.72, 24.45], [1.1, 13.44, 25.07], [3.33, 11.3, 25.54], [1.1, 9.06, 25.94], [-4.4, 5.95, 13.9]]}, "notes_on_the_results": {"doubts": ["For Cl as an interstitial, or on a site beside an interstitial Mo atom, at the boundary: at its highest point along [33-1] the two sides have sheared by 0.4 Å, which one defect couldn't do to a wide boundary, so that barrier may depend on the cell's width."]}, "run_times": ["search for forms and paths on the learned potential PET-MAD, 20 runs (108 to 129 atoms): 3 to 2,077 s each on 8 vCPUs (AMD EPYC, Intel Xeon).", "search for forms and paths on the learned potential PET-MAD, 2 runs (107 to 109 atoms): 3,556 to 3,656 s each on 16 vCPUs (AMD EPYC).", "r²SCAN relaxations of forms, paths and saddles in the DFT code, 50 runs (108 to 129 atoms): 185 to 4,372 s each on 8 vCPUs (AMD EPYC, AMD EPYC 9755, Intel Xeon).", "r²SCAN single point, with a search for lower electronic states, in the DFT code, 14 runs (108 to 109 atoms): 33 to 63 s each on one H100.", "PBEsol stresses of the perfect crystal, for its lattice, in the DFT code (1 atoms): 5 s on 16 vCPUs (AMD EPYC).", "PBEsol single point, with a search for lower electronic states, in the DFT code, 8 runs (108 to 109 atoms): 18 to 26 s each on one H100.", "RPBE stresses of the perfect crystal, for its lattice, in the DFT code (1 atoms): 4 s on 16 vCPUs (AMD EPYC).", "RPBE single point, with a search for lower electronic states, in the DFT code, 8 runs (108 to 109 atoms): 19 to 20 s each on one H100.", "r²SCAN single point, with a search for lower electronic states, in the DFT code (108 atoms): 41 s on one H200.", "r²SCAN single point, with a search for lower electronic states, in the DFT code, 4 runs (128 to 129 atoms): 265 to 464 s each on 16 vCPUs (AMD EPYC, Intel Xeon).", "PBEsol single point, with a search for lower electronic states, in the DFT code, 3 runs (128 to 129 atoms): 278 to 486 s each on 16 vCPUs (Intel Xeon).", "RPBE single point, with a search for lower electronic states, in the DFT code, 3 runs (128 to 129 atoms): 209 to 418 s each on 16 vCPUs (AMD EPYC, Intel Xeon, Intel Xeon 6975P-C).", "PBEsol single point, with a search for lower electronic states, in the DFT code (128 atoms): 24 s on one H200.", "RPBE single point, with a search for lower electronic states, in the DFT code (128 atoms): 18 s on one H200."]}